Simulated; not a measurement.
{"series": "Adsorption of TiCl4 on monoclinic HfO₂(001), beyond DFT", "what_changes": "how the surface is ended", "about": "These values are gathered from the members' own records, and the series may have further members that aren't given here. A pair of members is compared in the methods that have both. The methods disagree on it if two put it in opposite orders, each by more than any stated margin, and it's otherwise too close to tell if one is within that margin. Signs are counted likewise. A percentage is null where the mean size is within the margin. Agreement between methods doesn't show that they're right.", "quantities": [{"quantity": "adsorption energy, in eV", "methods_and_checks": ["Plane-wave PAW DFT, with one adsorbate in a periodic slab's cell. A learned potential proposed the poses, r²SCAN+rVV10 relaxed the best, and the other functionals took its lowest structure, which they relaxed again on metals and left as it was elsewhere, so another form may be lower in them. Each value is for the lowest structure found in which the adsorbate stays whole, counted from the clean slab and the free adsorbate, and is negative for binding. A member that reacted in every start, or in effect in its lowest structure, is missing. Reactions weren't searched for and no barrier was calculated, so a member with no remark on a lower product may be only metastable too. Members can also differ in their cell, as each one's coverage shows, and unlike surfaces in their slab's thickness and in how fully they're ended. The methods beyond DFT are single points on r²SCAN+rVV10's structures. The RPA takes the whole slab and PBEsol's orbitals, and rSE adds renormalised single excitations. A CCSD(T)-corrected value is RPA+rSE's on the slab, or failing that r²SCAN+rVV10's, plus CCSD(T)'s difference from it on a capped cluster."], "members": [{"member": "bare monoclinic HfO₂(001)", "note": "0.9 per nm²; Ti bonded to the surface's O at 1.75 Å; counted from a metastable form of the clean slab; the search also met a lower product of a reaction, at -4.24 eV in r²SCAN+rVV10; in r²SCAN+rVV10 its class is unchecked against measurements; in RPA+rSE its class is unchecked against measurements", "RPA+rSE": -2.97, "RPA": -2.79, "r²SCAN+rVV10": -3.0, "rev-vdW-DF2": -2.4, "RPBE-D3": -2.03, "HSE06-D3": -3.27, "ωB97M-V": -3.14}, {"member": "fluorinated monoclinic HfO₂(001), with 7.6 bridging F per nm²", "note": "0.9 per nm²; Ti bonded to the surface's O at 1.90 Å; counted from a metastable form of the clean slab; in r²SCAN+rVV10 its class is unchecked against measurements; in RPA+rSE its class is unchecked against measurements", "RPA+rSE": -2.21, "RPA": -1.88, "r²SCAN+rVV10": -2.08, "rev-vdW-DF2": -1.66, "RPBE-D3": -1.38, "HSE06-D3": -2.26, "ωB97M-V": -2.2}, {"member": "aminated monoclinic HfO₂(001), with 3.8 bridging NH₂ and 3.8 bridging OH per nm²", "note": "0.9 per nm²; Ti bonded to the surface's O at 1.88 Å, hydrogen-bonded; counted from a metastable form of the clean slab; in r²SCAN+rVV10 its class is unchecked against measurements; in RPA+rSE its class is unchecked against measurements", "RPA+rSE": -2.05, "RPA": -1.64, "r²SCAN+rVV10": -1.92, "rev-vdW-DF2": -1.51, "RPBE-D3": -1.47, "HSE06-D3": -2.19, "ωB97M-V": -2.04}, {"member": "hydroxylated monoclinic HfO₂(001), with 7.6 bridging OH per nm²", "note": "0.9 per nm²; Ti bonded to the surface's O at 1.90 Å, hydrogen-bonded; in r²SCAN+rVV10 its class is unchecked against measurements; in RPA+rSE its class is unchecked against measurements", "RPA+rSE": -2.36, "RPA": -1.92, "r²SCAN+rVV10": -2.17, "rev-vdW-DF2": -1.72, "RPBE-D3": -1.48, "HSE06-D3": -2.4, "ωB97M-V": -2.3}], "agreement": {"margin": 0.05, "all methods": {"on_each_member's_sign": {"agree": 4, "disagree": 0}, "on_each_pair's_order": {"agree": 3, "disagree": 1, "too_close_to_tell": 2}}, "RPA against RPA+rSE": {"on_each_member's_sign": {"agree": 4, "disagree": 0}, "on_each_pair's_order": {"agree": 5, "disagree": 0, "too_close_to_tell": 1}, "mean_difference": 0.34, "mean_absolute_difference_as_percent_of_the_mean_size": 14.2, "mean_absolute_difference_in_changes_between_members_as_percent_of_their_mean_size": 29.6}, "r²SCAN+rVV10 against RPA+rSE": {"on_each_member's_sign": {"agree": 4, "disagree": 0}, "on_each_pair's_order": {"agree": 6, "disagree": 0}, "mean_difference": 0.105, "mean_absolute_difference_as_percent_of_the_mean_size": 5.0, "mean_absolute_difference_in_changes_between_members_as_percent_of_their_mean_size": 22.7}, "rev-vdW-DF2 against RPA+rSE": {"on_each_member's_sign": {"agree": 4, "disagree": 0}, "on_each_pair's_order": {"agree": 6, "disagree": 0}, "mean_difference": 0.575, "mean_absolute_difference_as_percent_of_the_mean_size": 24.0, "mean_absolute_difference_in_changes_between_members_as_percent_of_their_mean_size": 11.0}, "RPBE-D3 against RPA+rSE": {"on_each_member's_sign": {"agree": 4, "disagree": 0}, "on_each_pair's_order": {"agree": 4, "disagree": 1, "too_close_to_tell": 1}, "mean_difference": 0.808, "mean_absolute_difference_as_percent_of_the_mean_size": 33.7, "mean_absolute_difference_in_changes_between_members_as_percent_of_their_mean_size": 38.8}, "HSE06-D3 against RPA+rSE": {"on_each_member's_sign": {"agree": 4, "disagree": 0}, "on_each_pair's_order": {"agree": 6, "disagree": 0}, "mean_difference": -0.132, "mean_absolute_difference_as_percent_of_the_mean_size": 5.5, "mean_absolute_difference_in_changes_between_members_as_percent_of_their_mean_size": 29.9}, "ωB97M-V against RPA+rSE": {"on_each_member's_sign": {"agree": 4, "disagree": 0}, "on_each_pair's_order": {"agree": 6, "disagree": 0}, "mean_difference": -0.0225, "mean_absolute_difference_as_percent_of_the_mean_size": 2.6, "mean_absolute_difference_in_changes_between_members_as_percent_of_their_mean_size": 23.7}}}]}